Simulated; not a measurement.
{"material": "amorphous Ge₃₈As₁₅S₄₇", "family": "chalcogenide glasses", "design": {"Ge": 38, "As": 15, "Sb": 0, "Si": 0, "Ga": 0, "chalcogens": {"S": 100}}, "nominal_atomic_percent": {"Ge": 38, "As": 15, "S": 47.0}, "method": "One small cell of this glass, which a learned potential quenched from the melt. r²SCAN-D3 in the DFT code relaxed the atoms without spin, in a cell whose volume the potential had set, and HSE06 was run on the result. A gap lies between a cell's highest filled and lowest empty levels at Γ. The gap without tail states leaves about four orbitals per hundred atoms out of each band. The formation energy is from the elements' crystals, with no correction. The quench is many orders of magnitude faster than any real melt's, and the glass has no hydrogen or pores, so a deposited film may be denser or lighter. This composition may crystallise or unmix when it is really melted. In tests r²SCAN-D3 lowered the potential's resting cells by 20 to 75 meV/atom, so the potential's structures are approximate.", "check_against_measurements": "None of these values has been checked against measurements.", "atoms_in_the_cell": {"As": 12, "Ge": 30, "S": 38}, "shows_crystalline_order": false, "formation_energy_ev_per_atom": -0.177, "r2scan_gap_ev": 0.85, "r2scan_gap_without_tail_states_ev": 1.87, "hse06_gap_ev": 1.211, "hse06_gap_without_tail_states_ev": 2.364, "relaxation": {"converged": true, "steps": 17, "energy_change_ev": -1.792, "largest_force_left_ev_per_angstrom": 0.034}, "structure_from_the_learned_potential": {"cubic_cell_side_angstrom": 12.688, "positions_angstrom": {"As": [[12.013, 12.592, 12.352], [9.651, 0.751, 2.958], [10.731, 11.243, 3.451], [11.726, 2.499, 5.822], [1.304, 3.178, 6.756], [0.904, 8.425, 3.359], [5.145, 8.178, 9.435], [6.135, 2.308, 9.693], [7.939, 3.483, 6.478], [0.272, 12.242, 4.1], [12.083, 0.112, 6.393], [4.623, 10.821, 3.822]], "Ge": [[8.401, 6.73, 1.863], [7.945, 9.354, 5.743], [7.422, 7.559, 8.653], [3.935, 6.084, 9.384], [2.525, 10.861, 8.808], [4.901, 8.952, 2.24], [6.513, 4.26, 8.274], [11.722, 10.758, 1.268], [9.747, 8.569, 8.51], [6.636, 3.188, 2.952], [6.329, 1.535, 6.062], [3.034, 7.265, 2.665], [11.683, 5.54, 7.865], [7.038, 12.024, 5.016], [3.152, 0.16, 3.373], [0.893, 1.203, 0.963], [2.694, 10.046, 5.181], [11.879, 6.827, 2.483], [11.978, 4.225, 0.954], [1.53, 7.925, 7.509], [8.659, 5.717, 5.276], [2.932, 3.61, 3.241], [4.127, 5.237, 0.134], [5.727, 8.27, 11.751], [10.043, 1.068, 0.501], [8.229, 10.31, 0.69], [10.188, 3.448, 7.529], [8.577, 11.826, 8.216], [1.535, 0.752, 7.377], [8.31, 1.112, 9.736]], "S": [[11.243, 7.127, 9.437], [10.236, 2.25, 9.43], [10.195, 10.669, 9.273], [3.785, 4.361, 10.815], [0.209, 6.622, 6.235], [7.032, 7.192, 6.373], [5.003, 2.707, 4.609], [3.472, 5.676, 4.151], [10.037, 7.635, 3.406], [2.38, 6.446, 0.667], [10.348, 9.379, 0.262], [7.766, 9.017, 11.492], [11.698, 6.356, 0.297], [7.048, 5.552, 3.533], [4.455, 9.711, 0.166], [6.064, 6.284, 0.034], [6.892, 10.455, 7.638], [4.534, 5.041, 7.503], [1.019, 9.695, 1.505], [3.157, 11.953, 6.664], [1.477, 0.176, 9.495], [2.864, 0.189, 1.086], [8.312, 0.38, 11.915], [5.192, 1.171, 8.006], [10.006, 3.317, 0.4], [7.491, 0.076, 2.837], [0.031, 1.551, 3.028], [0.616, 4.039, 8.691], [1.011, 3.21, 12.649], [12.311, 4.713, 3.128], [0.565, 9.881, 7.89], [7.198, 8.747, 2.465], [9.086, 12.611, 6.156], [7.802, 5.522, 9.564], [3.479, 8.291, 6.46], [10.147, 8.926, 6.338], [4.595, 3.512, 1.491], [1.912, 7.053, 9.539]]}}, "structure_relaxed_by_dft": {"cubic_cell_side_angstrom": 12.688, "positions_angstrom": {"As": [[11.965, 12.581, 12.422], [9.569, 0.65, 3.168], [10.719, 11.201, 3.552], [11.712, 2.454, 5.872], [1.235, 3.235, 6.833], [0.871, 8.456, 3.285], [5.153, 8.172, 9.22], [6.236, 2.28, 9.699], [7.895, 3.314, 6.172], [0.199, 12.237, 4.18], [12.08, 0.094, 6.461], [4.462, 10.961, 3.812]], "Ge": [[8.274, 6.753, 1.711], [7.881, 9.829, 6.057], [7.455, 7.584, 8.476], [3.98, 6.06, 9.164], [2.517, 10.838, 8.833], [4.865, 9.11, 2.165], [6.618, 4.098, 8.1], [11.635, 10.737, 1.333], [9.771, 8.598, 8.493], [6.629, 3.1, 2.554], [7.012, 0.956, 6.404], [3.033, 7.303, 2.578], [11.613, 5.421, 7.893], [6.645, 11.723, 4.749], [3.21, 0.536, 3.535], [0.866, 1.135, 1.114], [2.402, 10.289, 5.306], [11.842, 6.788, 2.537], [11.946, 4.204, 1.088], [1.466, 7.902, 7.323], [8.74, 6.008, 5.034], [3.127, 3.648, 3.131], [4.149, 5.272, 12.64], [5.763, 8.281, 11.578], [10.065, 1.085, 0.736], [8.21, 10.24, 0.566], [10.096, 3.299, 7.51], [8.669, 11.802, 8.739], [1.491, 0.793, 7.479], [8.445, 1.231, 10.04]], "S": [[11.194, 7.087, 9.393], [10.301, 2.381, 9.606], [10.237, 10.493, 9.627], [3.748, 4.405, 10.649], [0.042, 6.512, 6.201], [7.018, 7.656, 6.134], [5.007, 2.405, 4.153], [3.716, 5.746, 3.954], [9.869, 7.542, 3.446], [2.439, 6.525, 0.552], [10.341, 9.231, 0.392], [7.855, 8.852, 11.404], [11.607, 6.277, 0.358], [7.161, 5.434, 3.394], [4.54, 9.769, 0.027], [6.071, 6.326, 12.651], [6.96, 10.513, 8.06], [4.607, 4.848, 7.367], [0.996, 9.791, 1.475], [3.205, 12.056, 6.763], [1.563, 0.187, 9.586], [2.904, 0.285, 1.256], [8.255, 0.56, 12.191], [5.492, 0.927, 8.094], [9.979, 3.311, 0.575], [7.472, 12.484, 2.807], [12.624, 1.56, 3.122], [0.502, 4.034, 8.818], [1.024, 3.186, 0.193], [12.255, 4.706, 3.253], [0.567, 9.896, 7.651], [7.087, 8.768, 2.5], [9.126, 0.11, 6.758], [7.98, 5.497, 9.163], [3.339, 8.347, 6.204], [10.059, 9.282, 6.367], [4.56, 3.454, 1.148], [1.955, 7.045, 9.316]]}}, "run_times": ["a learned potential's quench at 0.5 K/ps in LAMMPS, 4 melts to a run, 4 runs (400 atoms): 5,327 to 8,624 s each on 4 vCPUs (AMD EPYC, Intel Xeon).", "a learned potential's quench of 6 small cells in LAMMPS (79 atoms): 218 s on 4 vCPUs (AMD EPYC).", "r²SCAN-D3 relaxation, 6 runs (79 to 81 atoms): 66 to 331 s each on 16 vCPUs (AMD EPYC, Intel Xeon).", "r²SCAN-D3 single point, 6 runs (79 to 81 atoms): 7 to 19 s each on 16 vCPUs (AMD EPYC, Intel Xeon).", "HSE06 single point, 6 runs (79 to 81 atoms): 19 to 56 s each on 16 vCPUs (AMD EPYC, Intel Xeon)."]}